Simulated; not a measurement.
{"formula": "Sb10S3", "space_group": "R-3m", "property": "phonon-limited electrical resistivity", "method": {"name": "An attempt at harmonic phonons and their coupling to the electrons by linear response in r²SCAN, without spin–orbit coupling", "program": "dft", "known_error": "In our tests, several metals that have been made had an imaginary phonon in PBEsol, and of the 48 that didn't, three had one in r²SCAN."}, "notes": ["The second relaxation and the linear response have no dispersion forces."], "structure": {"cell": {"a": 4.18, "c": 72.754}, "sites": [["Sb", "6c", 0, 0, 0.0728], ["Sb", "6c", 0, 0, 0.1498], ["Sb", "6c", 0, 0, 0.239], ["Sb", "6c", 0, 0, 0.311], ["Sb", "6c", 0, 0, 0.4616], ["S", "3a", 0, 0, 0], ["S", "6c", 0, 0, 0.3735]], "relaxed_in": "r²SCAN+rVV10", "starting_structure": "a guess, made by putting other elements into another crystal's structure, and relaxing or resizing it with learned potentials"}, "values": {"resistivity_300K_microohm_cm": null}, "ground_state": {"method": "r²SCAN+rVV10", "program": "dft", "energy_above_hull_meV_per_atom": 54, "magnetic_order": "none"}, "notes_on_the_results": {"notes": ["No value is given. In r²SCAN it has an imaginary harmonic phonon, of 16.4i meV at q = (0, 0.5, 1) in the reciprocal axes of the cell that is given. The crystal may distort, or be held by its atoms' own motion, or the functional may be wrong. In that phonon, S has 94% of the atoms' mean square displacement. That displacement is 97% in the plane of a and b. Of the mean square motion between S and its nearest neighbours (Sb), 57% is along the bonds and the rest across them. For the linear response, the crystal was first relaxed again in r²SCAN, where its volume is 4.1% larger and its cell's proportions change by 4%."]}, "run_times": {"this_property": ["r²SCAN single point (13 atoms, 49 k-points): 9 s on 4 vCPUs (Intel Xeon).", "r²SCAN relaxation, 2 runs (13 atoms): 9 s (169 k-points, 7 steps) and 16 s (289 k-points, 5 steps) on 16 vCPUs (Intel Xeon).", "r²SCAN DFPT electron–phonon coupling with its ground state, Boltzmann resistivity and Eliashberg equations, stopped early after an imaginary phonon (13 atoms, 128 k-points, 16-point q-mesh): 4.7 min on 60 vCPUs (Intel Xeon).", "Together these used 4.8 vCPU-hours."]}}